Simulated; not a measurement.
{"material": "P-4m2 Si₃Ge(112) [diamond structure (110)] on P-4m2 InGaP₂(112) [zincblende (110)]", "family": "junctions of semiconductors and insulators", "design": {"substrate": "InGaP2", "film": "Si3Ge", "fit": 1}, "method": "One abrupt interface between two stoichiometric slabs in vacuum, at 0 K, with the film strained to the substrate. Indices are on the axes of each space group's standard setting. Each crystal was relaxed beforehand in r²SCAN+rVV10 in VASP. The learned potential PET-MAD ranked its faces and endings, and with D3 chose the arrangement, and but for magnetic metals and some other magnets set the film's thinning and inner displacements and each slab's far face, which DFT holds as they are. r²SCAN+rVV10 in our DFT code (PAW, 480 eV, dipole correction) relaxed up to 6 Å on each side of the interface, and the same atoms of each slab alone, for up to three pairs of endings. The values are those of the pair with the highest work of separation less the cost of its two cuts, which is the potential's less what the bare slabs gain in DFT. Band edges are those of the unstrained bulk crystals in HSE06, plus any spin–orbit shift from r²SCAN in VASP, lined up by the atoms' potentials in each slab's middle, and followed to the interface along any field there.", "check_against_measurements": {"summary": "The valence offsets were compared with published measurements on 103 pairs, whatever face was measured, and the conduction offsets on 40, many of them derived from measured gaps. They were 0.91 and 0.93 eV off (root mean square). Half of the valence offsets were within 0.38 eV, but 19 missed by over 1 eV, and the worst by 3.9 eV. Sorted afterwards, those with a face that is said to be made neutral by a partly filled plane, or with a warning of a field, did no better than predicting no change, and those with a gap of over 6 eV were about 1.2 eV off. The work and the dipole are unchecked. About a fifth of the library was added after this comparison: most of its magnets, ordered alloys and semimetals, every crystal of over 24 atoms, and those with Pr, Nd or a noble gas.", "properties": {"valence offset": {"bar": "missed, with a mean error in a change of 0.92 eV, against a bar of 0.35 and 1.76 for predicting no change", "least_change_taken_as_resolved": "0.95 eV"}, "conduction offset": {"bar": "missed, with a mean error in a change of 0.70 eV, against a bar of 0.35 and 1.42 for predicting no change", "least_change_taken_as_resolved": "0.95 eV"}}}, "warnings": ["InGaP₂ is a small ordered cell, which stands for a crystal whose mixed atoms are usually disordered. Its gap and band edges may differ from a random one's by a few tenths of an eV.", "Si₃Ge is a small ordered cell, which stands for a crystal whose mixed atoms are usually disordered. Its gap and band edges may differ from a random one's by a few tenths of an eV.", "Nothing tests how far the two crystals would react in time, or whether this interface could be grown. Other faces, endings or oxygen contents can give very different values."], "substrate": {"formula": "InGaP2", "space_group": "P-4m2", "lattice_lengths_A": [3.985, 3.985, 5.709], "face": "(112)", "cells_in_the_ending": 1, "outer_planes_before_relaxing": "InGaP₂, InGaP₂ at 2.1 Å", "on_the_relaxed_bare_face": "each element's outermost atom lies at a depth of 0.0 Å for P, 0.7 Å for In and 0.8 Å for Ga", "hse06_gap_eV": 1.78, "r2scan_rvv10_gap_without_spin_orbit_coupling_eV": 1.39, "spin_orbit_coupling_included": true, "bare_ionisation_energy_eV": 5.57, "bare_electron_affinity_eV": 3.79}, "film": {"formula": "Si3Ge", "space_group": "P-4m2", "lattice_lengths_A": [3.868, 3.868, 5.496], "face": "(112)", "cells_in_the_ending": 1, "outer_planes_before_relaxing": "Si₃Ge, Si₃Ge at 2.0 Å", "on_the_relaxed_bare_face": "each element's outermost atom lies at a depth of 0.0 Å for Ge and 0.2 Å for Si", "note": "The lattice lengths are the unstrained crystal's, and the bare levels the strained film's.", "hse06_gap_eV": 0.82, "r2scan_rvv10_gap_without_spin_orbit_coupling_eV": 0.47, "spin_orbit_coupling_included": true, "bare_ionisation_energy_eV": 5.41, "bare_electron_affinity_eV": 4.58}, "fit": "1 cell of Si₃Ge(112) on 1 of InGaP₂(112), with [1-10] along [1-10], in 45.2 Å² and 96 atoms; the film is strained by +3.5% and +3.0% in the plane and −1.5% along its normal", "values": {"valence_offset_eV": 0.37, "conduction_offset_eV": -0.58, "work_of_separation_J_per_m2": 2.43, "shortest_distance_across_A": 2.28, "interface_dipole_eV": 0.21, "alignment": "straddling (type I), with the lower conduction edge in Si₃Ge and the higher valence edge in Si₃Ge"}, "standard_errors": {}, "definitions": {"valence_offset_eV": "The film's valence edge less the substrate's.", "conduction_offset_eV": "The film's conduction edge less the substrate's.", "work_of_separation_J_per_m2": "The energy to part the interface into two relaxed slabs, with the film still strained.", "shortest_distance_across_A": "The shortest distance between an atom of the substrate and one of the film.", "interface_dipole_eV": "How far joining raises the film's levels against the substrate's, from where a common vacuum level puts them."}, "search": ["the learned potential PET-MAD, with D3's dispersion, relaxed 32 placings, and has a work of separation of 2.42 J/m² for this one", "InGaP₂ ends, before relaxing and in one cell of its face, in InGaP₂, InGaP₂ at 2.1 Å", "Si₃Ge ends, before relaxing and in one cell of its face, in Si₃Ge, Si₃Ge at 2.0 Å", "InGaP₂'s indices are on its ordered cell's axes, and its (112) is the (110) face of its parent zincblende", "Si₃Ge's indices are on its ordered cell's axes, and its (112) is the (110) face of its parent diamond structure", "the far face of Si₃Ge, away from the interface, is capped with hydrogen, which the count of atoms includes"], "other_endings": [], "bonding": "shortest distance across 2.28 Å (Si–P, the film's atom first); contacts within 1.17 times their covalent radii and 0.7 Å of both atoms' shortest: Si–P 4.4 per nm² at 2.28 Å, Si–Ga 2.2 per nm² at 2.44 Å, Ge–In 2.2 per nm² at 2.58 Å", "structure": {"cell_A": [[5.635, 0.0, 0.0], [0.0, 8.022, 0.0], [0.0, 0.0, 57.6]], "symbols": "P In Ga P P In Ga P P In Ga P P In Ga P P In Ga P P In Ga P P In Ga P P In Ga P P In Ga P P In Ga P P In Ga P Si Ge Si Si Si Ge Si Si Si Ge Si Si Si Ge Si Si Si Ge Si Si Si Ge Si Si Si Ge Si Si Si Ge Si Si Si Ge Si Si Si Ge Si Si Si Ge Si Si Si Ge Si Si H H H H", "substrate_atoms": 44, "positions_from_the_learned_potential_A": [[4.18, 1.66, 6.55], [5.26, 3.82, 7.22], [5.23, 7.75, 7.28], [3.95, 5.89, 6.71], [1.4, 7.71, 8.77], [2.82, 1.78, 8.73], [2.81, 5.79, 8.81], [1.41, 3.87, 8.95], [4.22, 5.73, 10.75], [5.62, 7.84, 10.88], [5.62, 3.8, 10.87], [4.18, 1.89, 10.9], [1.41, 3.74, 12.77], [2.82, 5.83, 12.85], [2.82, 1.82, 12.85], [1.41, 7.92, 12.94], [4.23, 1.76, 14.77], [-0.0, 3.85, 14.86], [-0.0, 7.86, 14.86], [4.23, 5.95, 14.94], [1.41, 7.8, 16.78], [2.82, 1.87, 16.86], [2.82, 5.89, 16.86], [1.41, 3.97, 16.95], [4.23, 5.83, 18.78], [-0.0, 7.92, 18.87], [-0.0, 3.91, 18.87], [4.23, 1.99, 18.95], [1.41, 3.85, 20.79], [2.82, 5.94, 20.87], [2.82, 1.93, 20.87], [1.41, 0.01, 20.96], [4.22, 1.85, 22.8], [5.63, 3.95, 22.86], [5.63, 7.96, 22.85], [4.23, 6.04, 22.98], [1.39, 7.89, 24.77], [2.81, 1.96, 24.89], [2.79, 5.98, 24.88], [1.4, 4.06, 24.95], [4.19, 5.88, 26.85], [0.06, 7.95, 26.9], [0.1, 4.03, 26.93], [4.32, 2.09, 26.94], [0.21, 4.06, 49.78], [4.56, 2.02, 49.76], [4.55, 6.06, 49.75], [0.26, 0.01, 49.74], [3.07, 6.06, 47.91], [1.71, 4.03, 47.91], [1.72, 0.03, 47.89], [3.09, 2.01, 47.88], [0.27, 0.05, 46.01], [4.53, 6.03, 46.0], [4.52, 2.03, 45.99], [0.27, 4.01, 45.98], [3.09, 2.06, 44.09], [1.73, 0.02, 44.08], [1.7, 4.03, 44.09], [3.09, 6.0, 44.08], [0.27, 4.06, 42.18], [4.54, 2.02, 42.18], [4.51, 6.02, 42.18], [0.27, 7.99, 42.17], [3.09, 6.05, 40.27], [1.73, 4.01, 40.27], [1.7, 8.02, 40.27], [3.09, 1.97, 40.26], [0.27, 0.03, 38.36], [4.54, 6.01, 38.36], [4.51, 1.99, 38.36], [0.27, 3.96, 38.35], [3.09, 2.02, 36.45], [1.73, 8.0, 36.45], [1.7, 3.99, 36.45], [3.09, 5.96, 36.44], [0.27, 4.02, 34.54], [4.54, 1.98, 34.54], [4.51, 5.99, 34.54], [0.27, 7.96, 34.53], [3.1, 6.02, 32.63], [1.73, 3.99, 32.63], [1.71, 8.0, 32.65], [3.09, 1.95, 32.6], [0.29, 0.01, 30.75], [4.55, 5.99, 30.69], [4.54, 1.99, 30.71], [0.27, 3.96, 30.72], [3.06, 2.04, 28.84], [1.75, 8.01, 28.86], [1.64, 3.99, 28.82], [3.02, 5.95, 28.81], [1.02, 4.07, 51.03], [3.72, 2.0, 51.05], [3.77, 6.09, 51.02], [1.06, 0.0, 51.01]], "relaxed_positions_A": [[4.18, 1.66, 6.55], [5.26, 3.82, 7.22], [5.23, 7.75, 7.28], [3.95, 5.89, 6.71], [1.4, 7.71, 8.77], [2.82, 1.78, 8.73], [2.81, 5.79, 8.81], [1.41, 3.87, 8.95], [4.22, 5.73, 10.75], [5.62, 7.84, 10.88], [5.62, 3.8, 10.87], [4.18, 1.89, 10.9], [1.41, 3.74, 12.77], [2.82, 5.83, 12.85], [2.82, 1.82, 12.85], [1.41, 7.92, 12.94], [4.23, 1.76, 14.77], [0.0, 3.85, 14.86], [0.0, 7.86, 14.86], [4.23, 5.95, 14.94], [1.41, 7.8, 16.78], [2.82, 1.87, 16.86], [2.82, 5.89, 16.86], [1.41, 3.97, 16.95], [4.23, 5.83, 18.78], [0.0, 7.92, 18.87], [0.0, 3.91, 18.87], [4.23, 1.99, 18.95], [1.41, 3.85, 20.79], [2.82, 5.94, 20.87], [2.82, 1.93, 20.87], [1.41, 0.01, 20.96], [4.22, 1.85, 22.8], [5.63, 3.94, 22.87], [5.63, 7.96, 22.86], [4.23, 6.04, 22.98], [1.39, 7.89, 24.77], [2.81, 1.96, 24.9], [2.8, 5.98, 24.89], [1.41, 4.06, 24.95], [4.19, 5.89, 26.86], [0.07, 7.95, 26.92], [0.1, 4.03, 26.93], [4.33, 2.08, 26.94], [0.21, 4.07, 49.81], [4.56, 2.03, 49.79], [4.55, 6.07, 49.78], [0.26, 0.02, 49.78], [3.07, 6.07, 47.95], [1.71, 4.04, 47.94], [1.71, 0.04, 47.92], [3.08, 2.01, 47.91], [0.27, 0.06, 46.04], [4.53, 6.04, 46.03], [4.52, 2.04, 46.02], [0.27, 4.01, 46.01], [3.09, 2.07, 44.13], [1.72, 0.03, 44.12], [1.69, 4.04, 44.12], [3.09, 6.0, 44.11], [0.27, 4.06, 42.22], [4.54, 2.02, 42.21], [4.51, 6.03, 42.21], [0.27, 8.0, 42.2], [3.09, 6.06, 40.31], [1.72, 4.02, 40.3], [1.69, 8.03, 40.3], [3.09, 1.97, 40.29], [0.27, 0.03, 38.4], [4.54, 6.01, 38.39], [4.51, 2.0, 38.39], [0.27, 3.97, 38.38], [3.09, 2.03, 36.49], [1.72, 8.01, 36.48], [1.69, 4.0, 36.48], [3.09, 5.97, 36.47], [0.27, 4.03, 34.58], [4.54, 1.98, 34.57], [4.51, 5.99, 34.57], [0.27, 7.96, 34.56], [3.09, 6.02, 32.65], [1.72, 3.99, 32.66], [1.69, 8.0, 32.67], [3.09, 1.96, 32.63], [0.28, 0.01, 30.76], [4.55, 5.99, 30.71], [4.53, 1.99, 30.73], [0.27, 3.96, 30.75], [3.07, 2.05, 28.84], [1.76, 8.01, 28.87], [1.63, 3.99, 28.83], [3.03, 5.94, 28.83], [1.02, 4.07, 51.07], [3.71, 2.01, 51.08], [3.76, 6.1, 51.05], [1.06, 0.01, 51.04]], "largest_force_eV_per_A": 0.018}, "run_times": ["structure search with the learned potential PET-MAD and D3 (96 atoms): 242 s on 16 vCPUs (AMD EPYC).", "r²SCAN+rVV10 potentials and edges of a bulk crystal in our DFT code, 2 runs (4 atoms): 4 to 5 s each on 16 vCPUs (AMD EPYC).", "HSE06 band edges of a bulk crystal in our DFT code, 2 runs (4 atoms): 7 to 8 s each on 16 vCPUs (AMD EPYC).", "r²SCAN+rVV10 relaxation of a slab in our DFT code, 3 runs (44 to 96 atoms): 46 to 115 s each on 16 vCPUs (AMD EPYC).", "r²SCAN+rVV10 single point of a slab in our DFT code, 3 runs (44 to 96 atoms): 46 to 74 s each on 16 vCPUs (AMD EPYC, Intel Xeon)."]}